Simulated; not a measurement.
{"film": "amorphous In–Zn oxide (In:Zn = 1:3)", "defect": "one added Cl", "method": "Plane-wave PAW DFT in our DFT code, at the one k-point (¼, ¼, ¼) and at the film's own fixed lattice. r²SCAN found the structures, with the middle of a smooth cutoff at 330 eV in the searches and then at 540 eV. HSE06, DD-PBE0 and HISS are single points at those structures, at 510 eV. DD-PBE0 has 1/ε∞ = 0.252 of exact exchange, by the film's calculated ε∞, and HISS is a double range-separated hybrid. An even number of electrons was relaxed without spin, and then tested for a lower magnetic state in r²SCAN, but not in the hybrids. \"HSE06, relaxed\" is no single point, but has each structure converged again in HSE06. At each charge DFT relaxed starting structures about the site. Where a first round of those gave a form of the wanted sort, with an even number of electrons, a learned potential proposed more. The lowest form of that sort was taken, which needn't be the lowest in the cell. Where hops were searched, it then settled, step by step, into any lower minimum that it reaches with its charge kept, either over less than 0.2 eV or, if that minimum is no hop away, by a way no higher than its lowest hop. The film wasn't annealed about it. Only the ion Cl⁻ was searched, between the film's atoms or in the place of an O that it pushes out. The first starts lay within about 3.5 Å of the chosen O, and were followed wherever they relaxed to. A hop moves the defect by over 1.5 Å, or changes which anions are bonded to each other. It keeps its charge all the way, and in r²SCAN has a barrier back of at least 0.15 eV. Ways on which the charge leaves for a band weren't aimed at, and don't count. A move of under 2.5 Å counts only if the ion both loses a metal and gains one. Changing places with an O was hardly searched. A hop may only cross the void that it's in, and leaving that can take several times as much, so the lowest doesn't show how mobile it is. A hop's barrier is r²SCAN's highest saddle over the start, with no zero-point energy or correction for images. Where it has several, those within 0.1 eV of that one were tested too, and some lower ones, as where its prefactor is large. Its rate adds the waiting time over any of them that lengthens the wait by a quarter or more in some method. An untested one may still be the slowest. A rate is along that one way, and counts no time in any minimum but the start. A hop's end may fall further. A single hop may be undone, so these aren't the activation energies of diffusion. Rates are from harmonic transition-state theory with quantum modes and no thermal expansion, times Skodje and Truhlar's tunnelling factor for a parabolic barrier. A prefactor is one saddle's rate divided by exp(−barrier/kT), so it includes the zero-point energy, which the barrier leaves out. Every method's rate has r²SCAN's prefactor, in which any other mode within 15 cm⁻¹ of zero counts as 15. A hop is a site's lowest of its sort in r²SCAN, even where the defect would sooner ionise. A site has no value where none of that sort was converged, and may have none where its search suggests a lower one, so those that have one needn't be typical. Nor has it one in a method in which the hop is shallow, with a filled level at its start or a counted saddle over the conduction edge or within 0.3 eV of it. Of a site's hops that end with the same sort of bonds among anions, only the lowest counts, and none does where a lower way was left unjoined. Two sites that lead to one form and hop count once. Each quantity is over the sites that have it in all the methods shown, if there are at least four, and a method that lacks over a fifth of its sites isn't shown. Any groups are by the metals about the defect's anion at the start.", "film's_making": "The film is modelled by 7 cubic, periodic and stoichiometric cells of 153 atoms, with no surface and no hydrogen of their own. A learned potential cooled each from a melt, at 30 K/ps from 1,900 to 700 K, at no pressure. Most compositions were cooled more slowly, but those like this one then tend to crystallise. 3 more of this film's cells were dropped for beginning to crystallise. r²SCAN relaxed the cells to zero pressure, though a cube keeps a shear stress of about 1 GPa, and aged them: it put a vacancy (neutral, and +2) or a proton at each O, or a hydride beside each metal atom, relaxed, undid that and relaxed again, and kept any form that was over 0.04 eV lower with no O–O or metal–metal bond. A wider search can still find lower ones. A sputtered or ALD film isn't made so, and its structure may differ.", "known_errors": {"hops": "At 14 sites of seven such defects in two compositions, r²SCAN's search was repeated with about twice the starts and paths. Two, of F and Cl in an O's place, found lower starts and hadn't ended. Of the others' 14 lowest barriers, eight stayed within 0.05 eV, and six fell, by 3 to 23%, so a lower hop is often missed. Converged again in cells four times as large, in r²SCAN at the lower cutoff, 13 barriers moved by 0.06 eV (root mean square; 4% of their mean), and one of them by about 20%. Another, which moves 26 atoms, didn't converge there. At the same structures, 94 r²SCAN barriers, none of them O₂'s, differed in VASP by 0.05 eV (root mean square; 4% of their mean), and the oxide ion's by 9%. Against the RPA at the same structures, 131 barriers of F, Cl, N₂ and the oxide ion differed by 8% in r²SCAN, 4% in HSE06, 5% in DD-PBE0 and 14% in HISS (root mean squares, over their mean of 1.3 eV). These defects' prefactors weren't tested, and nor was the harmonic approximation."}, "lab_check": {"hops": "We know of no measured barrier or rate that is surely this defect's, so these values are unchecked."}, "density_g/cm³": 6.03, "sites": "7 in 7 cells, each an O that was chosen at random, apart from its cell's others", "sites_at_which_a_hop_was_found,_by_charge": {"−1": 7}, "the barrier of the lowest hop found at charge −1 (Cl moves to another place), in eV": {"sites": 7, "mean": {"r²SCAN": 1.29, "HSE06": 1.29, "DD-PBE0": 1.3, "HISS": 1.34}, "standard_deviation": {"r²SCAN": 0.59, "HSE06": 0.59, "DD-PBE0": 0.59, "HISS": 0.58}, "least": {"r²SCAN": 0.29, "HSE06": 0.26, "DD-PBE0": 0.26, "HISS": 0.27}, "most": {"r²SCAN": 2.22, "HSE06": 2.16, "DD-PBE0": 2.16, "HISS": 2.01}}, "log10 of the rate per second of the lowest hop found at charge −1 (Cl moves to another place), at 100 °C": {"sites": 7, "mean": {"r²SCAN": -4.9, "HSE06": -4.9, "DD-PBE0": -4.9, "HISS": -5.5}, "standard_deviation": {"r²SCAN": 8.0, "HSE06": 8.0, "DD-PBE0": 8.0, "HISS": 7.7}}, "log10 of the rate per second of the lowest hop found at charge −1 (Cl moves to another place), at 250 °C": {"sites": 7, "mean": {"r²SCAN": 0.2, "HSE06": 0.2, "DD-PBE0": 0.2, "HISS": -0.3}, "standard_deviation": {"r²SCAN": 5.7, "HSE06": 5.7, "DD-PBE0": 5.7, "HISS": 5.5}}, "log10 of the rate per second of the lowest hop found at charge −1 (Cl moves to another place), at 400 °C": {"sites": 7, "mean": {"r²SCAN": 3.0, "HSE06": 3.0, "DD-PBE0": 2.9, "HISS": 2.6}, "standard_deviation": {"r²SCAN": 4.4, "HSE06": 4.4, "DD-PBE0": 4.4, "HISS": 4.2}}}